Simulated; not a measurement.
{"formula": "CmBO3", "space_group": "Pnma", "property": "magnetic ground state among collinear orders", "method": {"name": "r²SCAN", "program": "dft", "known_error": "On compounds of Ce, Yb and the actinides in our tests, it told rightly whether a magnet has a net moment or is an antiferromagnet in 29 of 41, and gave moments to 30 of 43 that have no magnetic order."}, "notes": ["The moments are spins alone, and a site's is that within a sphere whose radius is about 0.4 of its atom's shortest bond.", "The values with spin–orbit coupling rest on a further run, with no atom moved and the spins started along c. All the others leave it out.", "Nearly all the compounds of Cm from which the hull is built are copies of like elements' compounds, so a missing competing phase is likelier than usual.", "The gap in r²SCAN is typically 20 to 30% too narrow, by our tests.", "With spin–orbit coupling a gap in r²SCAN is usually too narrow, so it needn't be nearer the real one than the gap without."], "caution": "Some of these results are doubtful; see the notes after them.", "values": {"magnetic_order": "antiferromagnetic", "kind_of_order_is_decided_in_this_method": true, "net_moment_μB_per_formula_unit": 0.0, "site_moments_μB": {"Cm": [6.47, -6.47]}, "with_spin_orbit": {"sizes_of_spin_moments_μB": {"Cm": 6.29}}, "without_it_on_the_same_k_points": {"sizes_of_spin_moments_μB": {"Cm": 6.47}}, "list_of_orders": [{"order": "the ground state's order (spins opposed in all of the Cm–Cm pairs at 3.90 Å, all at 3.99 Å, none at 4.76 Å, none at 5.05 Å and all at 6.12 Å)", "energy_meV_per_magnetic_atom": -5.1}, {"order": "spins opposed in none of the Cm–Cm pairs at 3.90 Å, all at 3.99 Å, all at 4.76 Å, none at 5.05 Å and none at 6.12 Å", "energy_meV_per_magnetic_atom": -4.6}, {"order": "spins opposed in all of the Cm–Cm pairs at 3.90 Å, half at 3.99 Å, half at 4.76 Å, all at 5.05 Å and all at 6.12 Å", "energy_meV_per_magnetic_atom": -4.1}, {"order": "spins opposed in all of the Cm–Cm pairs at 3.90 Å, half at 3.99 Å, half at 4.76 Å, all at 5.05 Å and none at 6.12 Å", "energy_meV_per_magnetic_atom": -4.0}, {"order": "parallel spins", "energy_meV_per_magnetic_atom": 0}]}, "structure": {"cell": {"a": 5.714, "b": 5.046, "c": 8.06}, "sites": [["Cm", "4c", 0.2422, 0.25, 0.0856], ["B", "4c", 0.0816, 0.25, 0.7373], ["O", "4c", 0.0971, 0.25, 0.5684], ["O", "8d", 0.0865, 0.0157, 0.8237]], "relaxed_in": "r²SCAN", "starting_structure": "a guess, made by putting other elements into another crystal's structure, with its cell estimated from like compounds, by learned potentials and a fit to DFT's volumes"}, "ground_state": {"method": "r²SCAN", "program": "dft", "energy_above_hull_meV_per_atom": 7}, "notes_on_the_results": {"notes": ["By their coarse meshes of k-points, the list's energies can be several meV off.", "The crystal lies 7 meV per atom above another structure of this formula, one built by analogy with a form of GdBO₃, in space group C2/c.", "Spins are opposed in all of the Cm–Cm pairs at 3.90 Å and in all at 3.99 Å. The spins form alternating (100) layers, 2.9 Å apart.", "This is the lowest state found from 12 collinear starts. The list's distances and energies, per Cm, are from rougher runs with fewer k-points, on the structure relaxed from parallel spins. With the full k-points, and relaxed only where that promised a gain, this state lies 5.1 meV per Cm below parallel spins. Relaxing this order promised next to no gain, so its structure is the one to which the parallel start relaxed. In rougher runs, whose k-points may differ, another magnetic order lies only 1.0 meV per Cm above the one that is given, and has a gap in r²SCAN that is about 0.4 eV wider. The list leaves out further states, from −3.7 up."]}}